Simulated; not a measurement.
{"formula": "Sr3W2N6", "space_group": "I4/mmm", "property": "orbital make-up of the electronic states", "method": {"name": "r²SCAN, with Löwdin's projections of the states", "program": "our DFT code", "known_error": "In our tests on 61 crystals, our DFT code and VASP agreed within 0.05 eV on a centre and 1 point on a share nine times in ten, but another choice of orbitals often changes a share by 10 to 60% of itself, and typically moves a centre by 0.1 eV, or by 0.3 for an early metal's d and 0.7 for a metal's p."}, "notes": ["Our DFT code projects the states on free atoms' orbitals, made orthogonal by Löwdin's method, and our own script averages over energy, so counts and shares are approximate.", "A shell's centre is the mean energy of the middle 80% of its filled states, over all its element's atoms, and its marks are the means around their 10% and 90% points. Its count includes its share of the bonds, so a formally empty shell has one too.", "What a shell has below the lowest energy that is counted, as in the 2s bands of N, O and F, is left out, so its count can be short.", "Energies are from the Fermi level, and states are counted down to −12 eV. A shell may have gaps between its marks, so its centre is a mean and needn't be a level. Weight in a distant band can pull a mark far out, and the centre too.", "Densities of states are of both spins, and are converged to about 5%, except beside narrow peaks and in dips. Those at the Fermi level are averaged over about 0.1 eV, so beside a steep edge they take in its tail.", "The rest of the states lies in shells that aren't named, such as most elements' outer s, or in no orbital, as between the atoms. Most metals' empty p shells aren't projected on, so their neighbours' counts and shares take in part of that weight.", "The empty d shell of Sr is projected on for the shares, and not for the counts.", "The d shell of Sr is wide enough to take in part of the neighbours' states, so its weight at the Fermi level can be too high.", "These states are calculated without spin–orbit coupling, which would split W 5d."], "structure": {"cell": {"a": 3.948, "c": 20.959}, "sites": [["Sr", "2a", 0, 0, 0], ["Sr", "4e", 0, 0, 0.1828], ["W", "4e", 0, 0, 0.3955], ["N", "4e", 0, 0, 0.3091], ["N", "8g", 0, 0.5, 0.0861]], "relaxed_in": "r²SCAN", "starting_structure": "a guess, made by putting other elements into another crystal's structure, and relaxing or resizing it with learned potentials"}, "values": {"filled_shells": {"W 5d": {"electrons_per_atom": 3.6, "centre_eV": -4.95, "lower_mark_eV": -6.2, "upper_mark_eV": -3.2}, "N 2p": {"electrons_per_atom": 4.3, "centre_eV": -3.56, "lower_mark_eV": -5.8, "upper_mark_eV": -1.4}}, "states_at_the_fermi_level_per_eV_per_atom": 0.097, "mean_states_per_eV_per_atom_in_ranges_from_the_fermi_level": {"−1.5 to 0 eV": 0.17, "−0.3 to 0 eV": 0.1, "0 to 0.3 eV": 0.086, "0 to 1.5 eV": 0.14}, "shares_at_the_fermi_level_percent": {"N 2p": 77, "W 5d": 15, "Sr 4d": 7, "the rest": 1}, "states_at_the_fermi_level_per_eV_per_atom_of_its_element": {"Sr 4d": 0.023, "W 5d": 0.083, "N 2p": 0.14}}, "ground_state": {"method": "r²SCAN", "program": "our DFT code", "energy_above_hull_meV_per_atom": 0, "magnetic_order": "none"}, "notes_on_the_results": {"notes": ["Within 1.5 eV of the Fermi level the density of states, per eV and atom and averaged over about 0.1 eV, is highest (0.35) at −1.30 eV. Within 1.5 eV of the Fermi level it is lowest (0.080) at +0.35 eV.", "The remaining notes are on the crystal's structure and ground state.", "The crystal's relaxation began in space group Fmm2 with 11 atoms in the primitive cell, and ended within 0.03 Å of the higher symmetry of space group I4/mmm."]}, "run_times": {"this_property": ["Our DFT code, r²SCAN single point with density of states, 2 runs (11 atoms, 9×9×9 k-mesh, 17×17×17 k-mesh for the density of states): 74 to 82 s each on 16 vCPUs (AMD EPYC).", "Of these, the runs added for the analysis of the shells (methods run: r²SCAN) used 22 vCPU-minutes.", "Of these, the runs added for the analysis of the Fermi level (methods run: r²SCAN) used 20 vCPU-minutes.", "A calculation may also rest on runs that weren't added for it."]}}